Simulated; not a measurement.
{"material": "Pm-3m BaNbO₃(111) on P6₃mc GaN(11-20)", "family": "metals on semiconductors and insulators", "design": {"substrate": "GaN", "film": "BaNbO3", "fit": 1}, "method": "One abrupt interface between two stoichiometric slabs in vacuum, at 0 K, with the film strained to the substrate. Indices are on the axes of each space group's standard setting. Each crystal was relaxed beforehand in r²SCAN+rVV10 in VASP. The learned potential PET-MAD ranked its faces and endings, and with D3 chose the arrangement, and but for magnetic metals and some other magnets set the film's thinning and inner displacements and each slab's far face, which DFT holds as they are. r²SCAN+rVV10 in our DFT code (PAW, 480 eV, dipole correction) relaxed up to 6 Å on each side of the interface, and the same atoms of each slab alone, for up to three pairs of endings. The values are those of the pair with the highest work of separation less the cost of its two cuts, which is the potential's less what the bare slabs gain in DFT. Band edges are those of the unstrained bulk crystals in HSE06, plus any spin–orbit shift from r²SCAN in VASP, lined up by the atoms' potentials in each slab's middle, and followed to the interface along any field there.", "check_against_measurements": {"summary": "The barriers were compared with published measurements on 249 pairs, whatever face was measured and with a pair's two barriers related by its measured gap, and were 0.45 eV off for electrons and 0.53 for holes (root mean square), with the largest misses on wide gaps. Their differences between two substrates under one metal beat predicting none, though for electrons only narrowly without the gaps of over 5 eV, but those between two metals on one substrate didn't: they were 0.44 eV off against 0.38, though 70% of those measured at 0.2 eV or more had the right sign. The works were compared with those of 62 pairs, mostly from liquid drops on ceramics or glass and then raised by 28% (the median by which the solid metals' calculated surface energies exceed their liquids' measured surface tensions), and were 0.76 J/m² too high on average, most of all on nitrides, SiC and diamond, and their differences were worse than predicting none (1.04 against 0.54 J/m²). The dipole is unchecked. Where two metals' barriers were calculated to differ by 0.65 eV or more, the measured difference was typically a third of that, so a ranking of metals is the calculation's, and may not hold in real contacts. The 25 electron barriers that were calculated at 0.6 eV or less, with 1.5 eV or more for holes, were 0.5 eV too low on average. About a fifth of the library was added after this comparison: most of its magnets, ordered alloys and semimetals, every crystal of over 24 atoms, and those with Pr, Nd or a noble gas. Eleven electron barriers with those metals, seven of them Cr's, were then 0.77 eV off, or 0.43 without Cr on BN, which was 2.2 eV too low. Three more were stopped unfinished.", "properties": {"electron barrier": {"bar": "missed, with an error in a change of substrate of 0.63 eV, against a bar of 0.40 and 1.31 for predicting no change", "least_change_taken_as_resolved": "0.65 eV"}, "hole barrier": {"bar": "missed, with an error in a change of substrate of 0.80 eV, against a bar of 0.40 and 1.71 for predicting no change", "least_change_taken_as_resolved": "0.8 eV"}}, "failed": {"a barrier's change between two metals on one substrate": "an error of 0.44 eV, against a bar of 0.40 and 0.38 for predicting no change", "work of separation": "an error in a change of 1.04 J/m², against a bar of 0.45 and 0.54 for predicting no change"}}, "known_limit": "Against measurements of liquid metals on crystals with a gap, this method's works of separation did worse than predicting no change. They are those of ideal, clean faces, and can be many times the measured ones, above all on diamond, SiC and nitrides.", "warnings": ["BaNbO₃ is taken to have no magnetic order, and so has no spin here, whether or not r²SCAN would give it a moment.", "Nothing tests how far the two crystals would react in time, or whether this interface could be grown. Other faces, endings or oxygen contents can give very different values."], "substrate": {"formula": "GaN", "space_group": "P6_3mc", "lattice_lengths_A": [3.182, 3.182, 5.183], "face": "(11-20)", "cells_in_the_ending": 1, "outer_planes_before_relaxing": "Ga₂N₂, Ga₂N₂ at 1.6 Å", "on_the_relaxed_bare_face": "each element's outermost atom lies at a depth of 0.0 Å for N and 0.2 Å for Ga", "hse06_gap_eV": 3.2, "r2scan_rvv10_gap_without_spin_orbit_coupling_eV": 2.32, "spin_orbit_coupling_included": true, "bare_ionisation_energy_eV": 6.62, "bare_electron_affinity_eV": 3.42}, "film": {"formula": "BaNbO3", "space_group": "Pm-3m", "lattice_lengths_A": [4.087, 4.087, 4.087], "face": "(111)", "cells_in_the_ending": 1, "outer_planes_before_relaxing": "Nb, BaO₃ at 1.2 Å, Nb at 2.4 Å", "on_the_relaxed_bare_face": "each element's outermost atom lies at a depth of 0.0 Å for Nb, 0.7 Å for O and 1.0 Å for Ba", "note": "The lattice lengths are the unstrained crystal's, and the bare levels the strained film's.", "bare_work_function_eV": 4.12}, "fit": "2 cells of BaNbO₃(111) on 2 of GaN(11-20), with [10-1] along [1-100], in 57.1 Å² and 146 atoms; the film is strained by +3.5% and −4.6% in the plane and +0.8% along its normal", "values": {"electron_barrier_eV": 1.04, "hole_barrier_eV": 2.16, "work_of_separation_J_per_m2": 2.71, "shortest_distance_across_A": 1.86, "interface_dipole_eV": -0.34}, "standard_errors": {}, "definitions": {"electron_barrier_eV": "The substrate's conduction edge less the Fermi level.", "hole_barrier_eV": "The Fermi level less the substrate's valence edge.", "work_of_separation_J_per_m2": "The energy to part the interface into two relaxed slabs, with the film still strained.", "shortest_distance_across_A": "The shortest distance between an atom of the substrate and one of the film.", "interface_dipole_eV": "How far joining raises the film's levels against the substrate's, from where a common vacuum level puts them."}, "search": ["the learned potential PET-MAD, with D3's dispersion, relaxed 32 placings of 2 pairs of endings, and has a work of separation of 2.64 J/m² for this one", "GaN ends, before relaxing and in one cell of its face, in Ga₂N₂, Ga₂N₂ at 1.6 Å", "BaNbO₃ ends, before relaxing and in one cell of its face, in Nb, BaO₃ at 1.2 Å, Nb at 2.4 Å"], "other_endings": [], "bonding": "shortest distance across 1.86 Å (Nb–N, the film's atom first); contacts within 1.17 times their covalent radii and 0.7 Å of both atoms' shortest: Nb–N 3.5 per nm² at 1.86–2.01 Å, Nb–Ga 5.3 per nm² at 2.53–2.65 Å, Ba–N 3.5 per nm² at 2.95–3.21 Å, Ba–Ga 1.8 per nm² at 3.12 Å", "structure": {"cell_A": [[0.0, 5.512, 0.0], [-10.366, 0.0, 0.0], [0.0, 0.0, 43.2]], "symbols": "Ga Ga N N Ga Ga N N Ga Ga N N Ga Ga N N Ga Ga N N Ga Ga N N Ga Ga N N Ga Ga N N Ga Ga N N Ga Ga N N Ga Ga N N Ga Ga N N Ga Ga N N Ga Ga N N Ga Ga N N Ga Ga N N Ga Ga N N Ga Ga N N Ga Ga N N Ga Ga N N Ga Ga N N Ga Ga N N Ga Ga N N Ga Ga N N Ba O O O Nb Ba O O O Nb Ba O O O Nb Ba O O O Nb Ba O O O Nb Ba O O O Nb Ba O O O Nb Ba O O O Nb Ba O O O Nb Ba O O O Nb", "substrate_atoms": 96, "positions_from_the_learned_potential_A": [[-0.13, 0.73, 6.75], [-2.72, 4.78, 6.75], [-1.93, 0.93, 6.52], [-4.52, 4.57, 6.52], [-0.0, 3.65, 8.07], [-2.59, 1.86, 8.07], [-1.95, 3.68, 8.11], [-4.54, 1.84, 8.11], [-0.01, 0.91, 9.73], [-2.6, 4.6, 9.73], [-1.96, 0.93, 9.7], [-4.55, 4.58, 9.7], [-0.0, 3.67, 11.29], [-2.59, 1.84, 11.29], [-1.95, 3.67, 11.29], [-4.54, 1.84, 11.29], [-0.0, 0.92, 12.89], [-2.59, 4.59, 12.89], [-1.95, 0.92, 12.89], [-4.54, 4.59, 12.89], [-0.0, 3.67, 14.48], [-2.59, 1.84, 14.48], [-1.95, 3.67, 14.48], [-4.54, 1.84, 14.48], [-0.0, 0.92, 16.07], [-2.59, 4.59, 16.07], [-1.95, 0.92, 16.07], [-4.54, 4.59, 16.07], [-0.0, 3.67, 17.66], [-2.59, 1.84, 17.66], [-1.95, 3.67, 17.66], [-4.54, 1.84, 17.66], [-10.36, 0.93, 19.24], [-2.59, 4.6, 19.23], [-1.95, 0.92, 19.24], [-4.55, 4.58, 19.26], [-0.01, 3.71, 20.83], [-2.58, 1.86, 20.79], [-1.96, 3.69, 20.84], [-4.52, 1.82, 20.83], [-10.34, 0.99, 22.43], [-2.62, 4.59, 22.42], [-1.93, 0.93, 22.37], [-4.57, 4.51, 22.42], [-0.17, 3.93, 24.03], [-2.47, 1.86, 23.96], [-2.08, 3.75, 24.07], [-4.69, 1.56, 24.19], [-5.31, 0.73, 6.75], [-7.9, 4.78, 6.75], [-7.12, 0.93, 6.52], [-9.71, 4.57, 6.52], [-5.18, 3.65, 8.07], [-7.77, 1.86, 8.07], [-7.13, 3.68, 8.11], [-9.72, 1.84, 8.11], [-5.19, 0.91, 9.73], [-7.78, 4.6, 9.73], [-7.14, 0.93, 9.7], [-9.73, 4.58, 9.7], [-5.18, 3.67, 11.29], [-7.77, 1.84, 11.29], [-7.14, 3.67, 11.29], [-9.73, 1.84, 11.29], [-5.18, 0.92, 12.89], [-7.77, 4.59, 12.89], [-7.14, 0.92, 12.89], [-9.73, 4.59, 12.89], [-5.18, 3.67, 14.48], [-7.77, 1.84, 14.48], [-7.14, 3.67, 14.48], [-9.73, 1.84, 14.48], [-5.18, 0.92, 16.07], [-7.77, 4.59, 16.07], [-7.14, 0.92, 16.07], [-9.73, 4.59, 16.07], [-5.18, 3.67, 17.66], [-7.77, 1.84, 17.66], [-7.14, 3.67, 17.66], [-9.73, 1.84, 17.66], [-5.18, 0.9, 19.23], [-7.78, 4.59, 19.25], [-7.13, 0.9, 19.24], [-9.73, 4.61, 19.25], [-5.2, 3.64, 20.82], [-7.77, 1.83, 20.8], [-7.15, 3.65, 20.85], [-9.72, 1.88, 20.84], [-5.13, 0.83, 22.36], [-7.8, 4.53, 22.48], [-7.08, 0.83, 22.33], [-9.75, 4.66, 22.42], [-5.25, 3.85, 24.18], [-7.3, 1.66, 23.98], [-7.21, 3.66, 24.11], [-9.72, 1.9, 24.07], [-3.16, 0.15, 36.68], [-0.86, 1.51, 36.27], [-3.5, 2.9, 36.35], [-0.85, 4.29, 36.27], [-5.11, 2.9, 35.48], [-1.74, 2.9, 34.23], [-4.41, 1.55, 33.93], [-1.95, 0.14, 34.0], [-4.42, 4.26, 33.93], [-3.54, 0.15, 32.93], [-5.29, 2.9, 31.66], [-2.7, 4.28, 31.66], [-5.29, 0.15, 31.66], [-2.7, 1.52, 31.66], [-1.84, 2.9, 30.49], [-3.58, 0.15, 29.28], [-0.97, 1.53, 29.34], [-3.52, 2.89, 29.32], [-0.98, 4.29, 29.33], [-5.36, 2.92, 28.03], [-1.92, 2.97, 26.88], [-4.51, 1.47, 27.0], [-1.83, 0.17, 27.04], [-4.45, 4.29, 27.03], [-3.89, 0.34, 25.52], [-8.35, 2.91, 36.68], [-6.04, 4.26, 36.27], [-8.68, 0.15, 36.35], [-6.04, 1.54, 36.27], [-10.3, 0.15, 35.48], [-6.92, 0.15, 34.23], [-9.6, 4.3, 33.93], [-7.13, 2.9, 34.0], [-9.6, 1.5, 33.93], [-8.73, 2.9, 32.93], [-0.11, 0.15, 31.66], [-7.88, 1.52, 31.66], [-0.11, 2.9, 31.66], [-7.88, 4.28, 31.66], [-7.02, 0.15, 30.5], [-8.78, 2.9, 29.29], [-6.15, 4.28, 29.34], [-8.69, 0.16, 29.34], [-6.14, 1.52, 29.34], [-0.18, 0.14, 27.98], [-7.13, 0.06, 26.89], [-9.62, 4.27, 27.06], [-7.01, 2.89, 27.08], [-9.64, 1.56, 27.02], [-8.88, 2.74, 25.52]], "relaxed_positions_A": [[-0.13, 0.73, 6.75], [-2.72, 4.78, 6.75], [-1.93, 0.93, 6.52], [-4.52, 4.57, 6.52], [-0.0, 3.65, 8.07], [-2.59, 1.86, 8.07], [-1.95, 3.68, 8.11], [-4.54, 1.84, 8.11], [-0.01, 0.91, 9.73], [-2.6, 4.6, 9.73], [-1.96, 0.93, 9.7], [-4.55, 4.58, 9.7], [-0.0, 3.67, 11.29], [-2.59, 1.84, 11.29], [-1.95, 3.67, 11.29], [-4.54, 1.84, 11.29], [-0.0, 0.92, 12.89], [-2.59, 4.59, 12.89], [-1.95, 0.92, 12.89], [-4.54, 4.59, 12.89], [-0.0, 3.67, 14.48], [-2.59, 1.84, 14.48], [-1.95, 3.67, 14.48], [-4.54, 1.84, 14.48], [-0.0, 0.92, 16.07], [-2.59, 4.59, 16.07], [-1.95, 0.92, 16.07], [-4.54, 4.59, 16.07], [-0.0, 3.67, 17.66], [-2.59, 1.84, 17.66], [-1.95, 3.67, 17.66], [-4.54, 1.84, 17.66], [-10.36, 0.92, 19.25], [-2.59, 4.6, 19.25], [-1.94, 0.92, 19.23], [-4.54, 4.58, 19.25], [0.0, 3.7, 20.83], [-2.58, 1.85, 20.8], [-1.94, 3.68, 20.83], [-4.52, 1.82, 20.83], [-10.35, 0.97, 22.43], [-2.61, 4.57, 22.43], [-1.95, 0.91, 22.37], [-4.54, 4.52, 22.4], [-0.13, 3.92, 24.02], [-2.47, 1.82, 23.98], [-2.05, 3.72, 24.07], [-4.75, 1.61, 24.17], [-5.31, 0.73, 6.75], [-7.9, 4.78, 6.75], [-7.12, 0.93, 6.52], [-9.71, 4.57, 6.52], [-5.18, 3.65, 8.07], [-7.77, 1.86, 8.07], [-7.13, 3.68, 8.11], [-9.72, 1.84, 8.11], [-5.19, 0.91, 9.73], [-7.78, 4.6, 9.73], [-7.14, 0.93, 9.7], [-9.73, 4.58, 9.7], [-5.18, 3.67, 11.29], [-7.77, 1.84, 11.29], [-7.14, 3.67, 11.29], [-9.73, 1.84, 11.29], [-5.18, 0.92, 12.89], [-7.77, 4.59, 12.89], [-7.14, 0.92, 12.89], [-9.73, 4.59, 12.89], [-5.18, 3.67, 14.48], [-7.77, 1.84, 14.48], [-7.14, 3.67, 14.48], [-9.73, 1.84, 14.48], [-5.18, 0.92, 16.07], [-7.77, 4.59, 16.07], [-7.14, 0.92, 16.07], [-9.73, 4.59, 16.07], [-5.18, 3.67, 17.66], [-7.77, 1.84, 17.66], [-7.14, 3.67, 17.66], [-9.73, 1.84, 17.66], [-5.19, 0.9, 19.24], [-7.77, 4.59, 19.26], [-7.14, 0.92, 19.24], [-9.72, 4.6, 19.24], [-5.2, 3.64, 20.83], [-7.77, 1.84, 20.84], [-7.15, 3.67, 20.86], [-9.72, 1.87, 20.84], [-5.14, 0.83, 22.36], [-7.77, 4.56, 22.51], [-7.07, 0.87, 22.36], [-9.73, 4.65, 22.4], [-5.21, 3.82, 24.16], [-7.21, 1.75, 24.05], [-7.17, 3.7, 24.12], [-9.86, 1.82, 24.1], [-3.56, 0.07, 36.66], [-1.26, 1.43, 36.26], [-3.89, 2.82, 36.33], [-1.25, 4.21, 36.26], [-5.51, 2.82, 35.47], [-2.13, 2.82, 34.21], [-4.81, 1.47, 33.92], [-2.34, 0.07, 33.98], [-4.81, 4.18, 33.91], [-3.94, 0.07, 32.91], [-5.69, 2.82, 31.64], [-3.09, 4.2, 31.64], [-5.69, 0.07, 31.64], [-3.09, 1.45, 31.64], [-2.22, 2.82, 30.48], [-3.96, 0.08, 29.27], [-1.37, 1.45, 29.31], [-3.93, 2.82, 29.31], [-1.38, 4.21, 29.32], [-5.69, 2.85, 28.04], [-2.23, 2.91, 26.9], [-4.84, 1.39, 26.99], [-2.22, 0.09, 26.98], [-4.81, 4.22, 27.03], [-4.02, 0.36, 25.57], [-8.74, 2.83, 36.66], [-6.44, 4.19, 36.26], [-9.07, 0.07, 36.33], [-6.43, 1.46, 36.26], [-10.69, 0.07, 35.47], [-7.31, 0.07, 34.21], [-9.99, 4.23, 33.92], [-7.53, 2.82, 33.98], [-9.99, 1.42, 33.91], [-9.12, 2.82, 32.91], [-0.5, 0.07, 31.64], [-8.28, 1.45, 31.64], [-0.5, 2.82, 31.64], [-8.28, 4.2, 31.64], [-7.41, 0.07, 30.47], [-9.14, 2.81, 29.29], [-6.54, 4.2, 29.3], [-9.11, 0.07, 29.31], [-6.51, 1.44, 29.34], [-0.53, 0.05, 27.98], [-7.46, -0.07, 26.8], [-10.02, 4.15, 27.07], [-7.39, 2.76, 27.08], [-10.02, 1.46, 27.02], [-9.05, 2.57, 25.6]], "largest_force_eV_per_A": 0.06}, "run_times": ["structure search with the learned potential PET-MAD and D3 (146 atoms): 566 s on 16 vCPUs (AMD EPYC).", "r²SCAN+rVV10 potentials and edges of a bulk crystal in our DFT code (4 atoms): 6 s on 16 vCPUs (Intel Xeon).", "HSE06 band edges of a bulk crystal in our DFT code (4 atoms): 9 s on 16 vCPUs (Intel Xeon).", "r²SCAN+rVV10 relaxation of a slab in our DFT code, 3 runs (50 to 146 atoms): 70 to 977 s each on 16 vCPUs (AMD EPYC).", "r²SCAN+rVV10 single point of a slab in our DFT code, 3 runs (50 to 146 atoms): 34 to 409 s each on 16 vCPUs (AMD EPYC)."]}